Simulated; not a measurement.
{"material": "P4₁2₁2 Ti₅Si₄(001) on I4/mmm Sr₄P₂O(001)", "family": "metals on semiconductors and insulators", "design": {"substrate": "Sr4P2O", "film": "Ti5Si4", "fit": 1}, "method": "One abrupt interface between two stoichiometric slabs in vacuum, at 0 K, with the film strained to the substrate. Indices are on the axes of each space group's standard setting. Each crystal was relaxed beforehand in r²SCAN+rVV10 in VASP. The learned potential PET-MAD ranked its faces and endings, and with D3 chose the arrangement, and but for magnetic metals and some other magnets set the film's thinning and inner displacements and each slab's far face, which DFT holds as they are. r²SCAN+rVV10 in our DFT code (PAW, 480 eV, dipole correction) relaxed up to 6 Å on each side of the interface, and the same atoms of each slab alone, for up to three pairs of endings. The values are those of the pair with the highest work of separation less the cost of its two cuts, which is the potential's less what the bare slabs gain in DFT. Band edges are those of the unstrained bulk crystals in HSE06, plus any spin–orbit shift from r²SCAN in VASP, lined up by the atoms' potentials in each slab's middle, and followed to the interface along any field there.", "check_against_measurements": {"summary": "The barriers were compared with published measurements on 249 pairs, whatever face was measured and with a pair's two barriers related by its measured gap, and were 0.45 eV off for electrons and 0.53 for holes (root mean square), with the largest misses on wide gaps. Their differences between two substrates under one metal beat predicting none, though for electrons only narrowly without the gaps of over 5 eV, but those between two metals on one substrate didn't: they were 0.44 eV off against 0.38, though 70% of those measured at 0.2 eV or more had the right sign. The works were compared with those of 62 pairs, mostly from liquid drops on ceramics or glass and then raised by 28% (the median by which the solid metals' calculated surface energies exceed their liquids' measured surface tensions), and were 0.76 J/m² too high on average, most of all on nitrides, SiC and diamond, and their differences were worse than predicting none (1.04 against 0.54 J/m²). The dipole is unchecked. Where two metals' barriers were calculated to differ by 0.65 eV or more, the measured difference was typically a third of that, so a ranking of metals is the calculation's, and may not hold in real contacts. The 25 electron barriers that were calculated at 0.6 eV or less, with 1.5 eV or more for holes, were 0.5 eV too low on average. About a fifth of the library was added after this comparison: most of its magnets, ordered alloys and semimetals, every crystal of over 24 atoms, and those with Pr, Nd or a noble gas. Eleven electron barriers with those metals, seven of them Cr's, were then 0.77 eV off, or 0.43 without Cr on BN, which was 2.2 eV too low. Three more were stopped unfinished.", "properties": {"electron barrier": {"bar": "missed, with an error in a change of substrate of 0.63 eV, against a bar of 0.40 and 1.31 for predicting no change", "least_change_taken_as_resolved": "0.65 eV"}, "hole barrier": {"bar": "missed, with an error in a change of substrate of 0.80 eV, against a bar of 0.40 and 1.71 for predicting no change", "least_change_taken_as_resolved": "0.8 eV"}}, "failed": {"a barrier's change between two metals on one substrate": "an error of 0.44 eV, against a bar of 0.40 and 0.38 for predicting no change", "work of separation": "an error in a change of 1.04 J/m², against a bar of 0.45 and 0.54 for predicting no change"}}, "known_limit": "Against measurements of liquid metals on crystals with a gap, this method's works of separation did worse than predicting no change. They are those of ideal, clean faces, and can be many times the measured ones, above all on diamond, SiC and nitrides. Our DFT code often warns that a k-mesh, which is shifted off Γ, lacks the crystal's symmetry. For 107 bulk crystals with that warning, the HSE06 gaps were within 0.1 eV of VASP's. Its effect on the slabs is untested.", "warnings": ["Only those faces of Ti₅Si₄ that have small cells were tried, so it may have one of lower energy.", "Nothing tests how far the two crystals would react in time, or whether this interface could be grown. Other faces, endings or oxygen contents can give very different values."], "substrate": {"formula": "Sr4P2O", "space_group": "I4/mmm", "lattice_lengths_A": [4.796, 4.796, 15.947], "face": "(001)", "cells_in_the_ending": 1, "outer_planes_before_relaxing": "Sr, P at 0.6 Å, Sr₂O at 2.8 Å", "on_the_relaxed_bare_face": "each element's outermost atom lies at a depth of 0.0 Å for Sr, 0.5 Å for P and 2.5 Å for O", "hse06_gap_eV": 1.91, "r2scan_rvv10_gap_without_spin_orbit_coupling_eV": 1.52, "spin_orbit_coupling_included": true, "bare_ionisation_energy_eV": 3.79, "bare_electron_affinity_eV": 1.89}, "film": {"formula": "Ti5Si4", "space_group": "P4_12_12", "lattice_lengths_A": [6.679, 6.679, 12.144], "face": "(001)", "cells_in_the_ending": 1, "outer_planes_before_relaxing": "Ti, Ti at 0.4 Å, Si₂ at 0.9 Å, Ti₂ at 1.5 Å", "on_the_relaxed_bare_face": "each element's outermost atom lies at a depth of 0.0 Å for Ti and 0.4 Å for Si", "note": "The lattice lengths are the unstrained crystal's, and the bare levels the strained film's.", "bare_work_function_eV": 3.64}, "fit": "1 cell of Ti₅Si₄(001) on 2 of Sr₄P₂O(001), with [010] along [1-10], in 46.0 Å² and 78 atoms; the film is strained by +1.6% and +1.6% in the plane and −0.6% along its normal", "values": {"electron_barrier_eV": 0.27, "hole_barrier_eV": 1.64, "work_of_separation_J_per_m2": 1.86, "shortest_distance_across_A": 2.48, "interface_dipole_eV": 1.49}, "standard_errors": {}, "definitions": {"electron_barrier_eV": "The substrate's conduction edge less the Fermi level.", "hole_barrier_eV": "The Fermi level less the substrate's valence edge.", "work_of_separation_J_per_m2": "The energy to part the interface into two relaxed slabs, with the film still strained.", "shortest_distance_across_A": "The shortest distance between an atom of the substrate and one of the film.", "interface_dipole_eV": "How far joining raises the film's levels against the substrate's, from where a common vacuum level puts them."}, "search": ["the learned potential PET-MAD, with D3's dispersion, relaxed 30 placings of 3 pairs of endings, and has a work of separation of 1.96 J/m² for this one", "Sr₄P₂O ends, before relaxing and in one cell of its face, in Sr, P at 0.6 Å, Sr₂O at 2.8 Å", "Ti₅Si₄ ends, before relaxing and in one cell of its face, in Ti, Ti at 0.4 Å, Si₂ at 0.9 Å, Ti₂ at 1.5 Å", "Ti₅Si₄ is chiral, and the search may have laid it in either hand"], "other_endings": ["in the same DFT with Ti₅Si₄ ending in Si, Ti at 0.4 Å, Ti at 0.8 Å, Ti at 1.2 Å (the cut goes through a plane of Si₂, and leaves it partly filled, with Si), which ranks 0.35 J/m² behind: electron barrier 0.00 eV, hole barrier 1.91 eV, dipole +2.14 eV and work of separation 1.66 J/m², with a bare work function of 4.03 eV for Ti₅Si₄ and Si–P nearest across (its joined cell's furthest atom, of Sr, moved 0.47 Å; less sure, for charge in r²SCAN's own bands)", "in the same DFT with Ti₅Si₄ ending in Ti, Si₂ at 0.5 Å, Ti₂ at 1.1 Å, Si₂ at 1.8 Å, which ranks 0.52 J/m² behind: electron barrier 0.35 eV, hole barrier 1.55 eV, dipole +2.17 eV and work of separation 1.33 J/m², with a bare work function of 4.41 eV for Ti₅Si₄ and Si–P nearest across (its joined cell's furthest atom, of Ti, moved 0.57 Å)"], "bonding": "shortest distance across 2.48 Å (Ti–P, the film's atom first); contacts within 1.17 times their covalent radii and 0.7 Å of both atoms' shortest: Ti–P 4.3 per nm² at 2.48–2.59 Å, Si–Sr 4.3 per nm² at 3.16–3.25 Å, Ti–Sr 4.3 per nm² at 3.21–3.25 Å", "structure": {"cell_A": [[4.796, 4.796, 0.0], [-4.796, 4.796, 0.0], [0.0, 0.0, 48.0]], "symbols": "Sr P Sr Sr O P Sr Sr P Sr Sr O P Sr Sr P Sr Sr O P Sr Sr P Sr Sr O P Sr Sr P Sr Sr O P Sr Sr P Sr Sr O P Sr Ti Si Si Ti Ti Si Si Ti Ti Ti Si Si Ti Ti Si Si Ti Ti Ti Si Si Ti Ti Si Si Ti Ti Ti Si Si Ti Ti Si Si Ti Ti", "substrate_atoms": 42, "positions_from_the_learned_potential_A": [[0.0, 0.01, 6.76], [2.39, 2.39, 7.33], [-2.4, 4.8, 9.47], [-0.0, 2.4, 9.48], [-0.0, 9.59, 9.36], [2.4, 2.4, 11.68], [0.0, 0.0, 12.32], [2.4, 2.4, 14.71], [4.8, 4.8, 15.35], [0.0, 2.4, 17.5], [-2.4, 4.8, 17.5], [2.4, 2.4, 17.5], [0.0, 0.0, 19.66], [2.4, 2.4, 20.29], [0.0, 0.0, 22.68], [2.4, 2.4, 23.32], [-2.4, 4.79, 25.33], [0.0, 2.4, 25.45], [-4.78, 4.79, 25.5], [2.38, 2.41, 27.71], [-4.47, 4.86, 28.21], [0.0, 4.81, 6.76], [2.39, 7.19, 7.33], [2.4, 4.8, 9.47], [-0.0, 7.19, 9.48], [-0.0, 4.79, 9.36], [-2.4, 2.4, 11.68], [0.0, 4.8, 12.32], [-2.4, 2.4, 14.71], [-0.0, 4.8, 15.35], [0.0, 7.19, 17.5], [2.4, 4.8, 17.5], [-2.4, 2.4, 17.5], [0.0, 4.8, 19.66], [-2.4, 2.4, 20.29], [0.0, 4.8, 22.68], [2.4, 7.19, 23.32], [2.4, 4.79, 25.62], [-0.01, 7.19, 25.48], [-0.02, 4.79, 25.51], [-2.38, 2.42, 27.52], [-0.33, 4.78, 28.23], [-2.55, 4.31, 41.13], [0.09, 4.34, 41.24], [-0.33, 9.12, 40.83], [-0.14, 1.97, 40.42], [-0.11, 6.69, 40.35], [-2.5, 6.34, 39.71], [2.3, 7.11, 39.64], [2.26, 4.34, 39.35], [-0.86, 4.33, 38.84], [-3.9, 4.33, 38.41], [0.81, 2.44, 38.09], [0.82, 6.26, 37.94], [-1.56, 6.67, 37.36], [-1.53, 1.91, 37.31], [3.64, 4.31, 36.8], [-2.06, 4.32, 36.59], [0.8, 4.31, 36.23], [0.8, 1.18, 35.85], [0.8, 7.66, 35.46], [2.72, 2.85, 35.08], [-1.15, 2.85, 34.9], [3.26, 5.25, 34.38], [-1.58, 5.29, 34.27], [0.83, 5.69, 33.78], [-3.99, 4.74, 33.6], [0.86, 2.83, 33.27], [-0.87, 7.63, 32.84], [-2.52, 2.82, 32.41], [2.28, 4.82, 32.02], [-2.54, 5.73, 31.88], [-0.12, 5.18, 31.45], [-0.2, 0.34, 31.34], [-0.35, 2.77, 30.79], [0.25, 7.51, 30.54], [2.31, 2.97, 30.23], [2.36, 6.3, 29.82]], "relaxed_positions_A": [[0.0, 0.01, 6.76], [2.39, 2.39, 7.33], [-2.4, 4.8, 9.47], [-0.0, 2.4, 9.48], [-0.0, 9.59, 9.36], [2.4, 2.4, 11.68], [0.0, 0.0, 12.32], [2.4, 2.4, 14.71], [4.8, 4.8, 15.35], [0.0, 2.4, 17.5], [-2.4, 4.8, 17.5], [2.4, 2.4, 17.5], [0.0, 0.0, 19.66], [2.4, 2.4, 20.29], [0.0, 0.0, 22.68], [2.4, 2.4, 23.32], [-2.4, 4.78, 25.34], [0.01, 2.4, 25.42], [-4.79, 4.79, 25.43], [2.37, 2.42, 27.69], [-4.5, 4.85, 28.21], [0.0, 4.81, 6.76], [2.39, 7.19, 7.33], [2.4, 4.8, 9.47], [-0.0, 7.19, 9.48], [-0.0, 4.79, 9.36], [-2.4, 2.4, 11.68], [0.0, 4.8, 12.32], [-2.4, 2.4, 14.71], [0.0, 4.8, 15.35], [0.0, 7.19, 17.5], [2.4, 4.8, 17.5], [-2.4, 2.4, 17.5], [0.0, 4.8, 19.66], [-2.4, 2.4, 20.29], [0.0, 4.8, 22.68], [2.4, 7.19, 23.32], [2.39, 4.79, 25.59], [-0.01, 7.19, 25.46], [-0.01, 4.8, 25.42], [-2.38, 2.41, 27.51], [-0.32, 4.76, 28.26], [-2.54, 4.32, 41.17], [0.1, 4.35, 41.27], [-0.32, 9.13, 40.87], [-0.13, 1.98, 40.45], [-0.1, 6.7, 40.38], [-2.49, 6.35, 39.75], [2.31, 7.12, 39.68], [2.27, 4.35, 39.39], [-0.85, 4.34, 38.88], [-3.89, 4.34, 38.44], [0.82, 2.44, 38.12], [0.83, 6.27, 37.98], [-1.55, 6.68, 37.4], [-1.52, 1.92, 37.34], [3.65, 4.32, 36.83], [-2.05, 4.33, 36.62], [0.81, 4.32, 36.27], [0.81, 1.19, 35.88], [0.81, 7.67, 35.49], [2.74, 2.85, 35.12], [-1.15, 2.86, 34.92], [3.27, 5.25, 34.4], [-1.56, 5.29, 34.3], [0.85, 5.7, 33.82], [-3.97, 4.75, 33.63], [0.87, 2.86, 33.29], [-0.86, 7.63, 32.87], [-2.51, 2.82, 32.42], [2.27, 4.84, 32.04], [-2.55, 5.77, 31.92], [-0.14, 5.17, 31.48], [-0.19, 0.32, 31.37], [-0.34, 2.76, 30.82], [0.25, 7.52, 30.55], [2.36, 2.98, 30.22], [2.37, 6.33, 29.84]], "largest_force_eV_per_A": 0.058}, "run_times": ["structure search with the learned potential PET-MAD and D3 (78 atoms): 163 s on 16 vCPUs (AMD EPYC).", "r²SCAN+rVV10 potentials and edges of a bulk crystal in our DFT code (7 atoms): 6 s on 16 vCPUs (AMD EPYC).", "HSE06 band edges of a bulk crystal in our DFT code (7 atoms): 9 s on 16 vCPUs (AMD EPYC).", "r²SCAN+rVV10 relaxation of a slab in our DFT code, 7 runs (36 to 78 atoms): 115 to 338 s each on 16 vCPUs (Intel Xeon).", "r²SCAN+rVV10 single point of a slab in our DFT code, 7 runs (36 to 78 atoms): 35 to 287 s each on 16 vCPUs (Intel Xeon)."]}